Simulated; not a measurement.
{"property": "energy of slip along a plane", "host": "ZnSe", "host_structure": "zinc-blende", "slip": "slip by 1/6[1 1 -2] on (1 1 1), in the glide set", "condition": "−3% of normal strain", "series": ["The slip by 1/6[1 1 -2] on (1 1 1), in the glide set in zinc-blende ZnSe, by normal strain"], "definition": "It's the generalised stacking-fault energy: the excess over the perfect crystal, for each unit of area, as the crystal above a plane slips on that below. Its highest value is the unstable fault energy, and isn't a dislocation's Peierls barrier. On the straight path the atoms and the cell relax only along the normal. No atom relaxes along the vector, and the plane keeps its smallest cell, so a lower route may exist. The strain lies along the normal, with the plane's lattice held. Every functional's energy is at r²SCAN's constant normal stress, and counts the work done against that, which is most of the strain's effect, so their agreement on it says little.", "method": "r²SCAN, with plane waves and PAW, in a leaning periodic cell of 14 atoms with no vacuum, and one slip plane in its 22 Å. The learned potential PET-MAD mapped 99 shifts, up to 0.8 Å to either side of the straight path, in the unstrained neutral crystal. It found no route over 4% lower, and r²SCAN's top fell by under 2% when it was shaken and freed sideways. The plane waves faded out smoothly about a cutoff of 450 eV, with Gaussian smearing of 0.05 eV, and energies are taken to zero width. It was relaxed on 7×7×1 (generalised) k-points, and its energy is on 12×12×1 (generalised). The DFT code's search for lower electronic states ran on each final structure, and included magnetic ones. HSE06, PBEsol and LDA repeated the highest points and the end as single points on r²SCAN's structures, at 300, 300 and 300 eV. The structures were scaled by 0.994 for PBEsol and 0.983 for LDA, which brings the pure host to that functional's own volume. HSE06 took the coarser mesh, and its energies add r²SCAN's change from that to the finer one. There is no spin–orbit coupling, and no vibration or temperature. Neighbours are listed out to 2.99 Å, or to 1.22 times the nearest one's distance if that is more.", "known_errors": "The energy of slip hasn't been checked against measurements. Cells half as long again moved six curves' tops by 0.3% on average. A search on a wider grid, with about four times the points, found no lower unbroken path for any of 20 curves drawn at random. The effect of strain or of carriers hasn't been checked against measurements.", "geometry_r2SCAN": {"vector_in_the_printed_cells_ang": [2.003, 1.157, 0.0], "its_length_ang": 2.313, "gap_between_the_atomic_planes_ang": 0.756}, "straight_path": {"highest_energy_mJ_per_m2": {"r2SCAN": 822, "HSE06": 815, "PBEsol": 862, "LDA": 934}, "agreement": "The methods agree on the sign. They span 119, or 14% of their mean size.", "its_share_of_the_vector": 0.5, "steepest_slope_r2SCAN_GPa": 11.79, "curve_r2SCAN": {"share_of_the_vector": [0.1, 0.2, 0.3, 0.4, 0.5, 0.6, 0.7, 0.8, 0.9, 1.0], "energy_mJ_per_m2": [145, 410, 637, 775, 822, 779, 646, 426, 169, 29.1], "restoring_stress_GPa": [10.5, 11.3, 8.02, 3.98, 0.08, -3.78, -7.77, -10.96, -10.15, 0.0], "expansion_along_the_normal_ang": [0.05, 0.14, 0.22, 0.28, 0.3, 0.28, 0.23, 0.15, 0.07, 0.04], "gap_on_the_mesh_eV": [2.37, 2.11, 1.89, 1.76, 1.72, 1.76, 1.9, 2.12, 2.37, 2.5], "shortest_distance_across_the_plane_ang": ["Se–Zn 2.35", "Se–Zn 2.31", "Se–Zn 2.30", "Se–Zn 2.29", "Se–Zn 2.29", "Se–Zn 2.29", "Se–Zn 2.30", "Se–Zn 2.32", "Se–Zn 2.36", "Se–Zn 2.44"]}, "at_the_highest_point_r2SCAN": {"on_the_coarser_mesh_mJ_per_m2": 827, "nearest_inequivalent_atoms": [{"element": "Se", "height_ang": -3.71, "neighbours_ang": "1 Zn at 2.408, 3 Zn at 2.435", "bader_charge_e": -0.83}, {"element": "Zn", "height_ang": -2.95, "neighbours_ang": "1 Se at 2.397, 3 Se at 2.435", "bader_charge_e": 0.85}, {"element": "Se", "height_ang": -0.55, "neighbours_ang": "2 Zn at 2.288, 1 Zn at 2.397", "bader_charge_e": -0.85}, {"element": "Zn", "height_ang": 0.55, "neighbours_ang": "2 Se at 2.288, 1 Se at 2.378", "bader_charge_e": 0.82}, {"element": "Se", "height_ang": 2.93, "neighbours_ang": "1 Zn at 2.378, 3 Zn at 2.436", "bader_charge_e": -0.83}, {"element": "Zn", "height_ang": 3.69, "neighbours_ang": "1 Se at 2.409, 3 Se at 2.436", "bader_charge_e": 0.84}], "cell_ang": [[4.007, 0.0, 0.0], [2.003, 3.47, 0.0], [-1.002, 1.735, 22.515]], "atoms_ang": ["Zn 2.003 1.157 0.335", "Se 2.003 1.157 2.743", "Zn 4.007 2.313 3.512", "Se 4.007 2.313 5.920", "Zn 2.003 3.470 6.679", "Se 2.003 3.470 9.076", "Zn 3.005 1.735 10.181", "Se 3.005 1.735 12.559", "Zn 1.002 2.892 13.322", "Se 1.002 2.892 15.731", "Zn 3.005 4.048 16.499", "Se 3.005 4.048 18.907", "Zn 3.005 1.735 19.675", "Se 3.005 1.735 22.083"]}}, "energy_at_the_straight_path's_end_mJ_per_m2": {"r2SCAN": 29.1, "HSE06": 19.1, "PBEsol": 29.0, "LDA": 32.9}, "perfect_crystal_r2SCAN": {"space_group": "F-43m (216)", "unstrained_cell_to_which_the_indices_refer": {"a_ang": 5.667, "b_ang": 5.667, "c_ang": 5.667, "alpha": 90.0, "beta": 90.0, "gamma": 90.0}, "bulk_modulus_at_fixed_shape_and_sites_GPa": 65, "unstrained_gap_eV": 1.88, "stress_xx_yy_zz_GPa_tension_positive": [-1.3, -1.3, -3.8], "atoms": [{"element": "Zn", "neighbours_ang": "1 Se at 2.418, 3 Se at 2.434", "bader_charge_e": 0.83}, {"element": "Se", "neighbours_ang": "1 Zn at 2.418, 3 Zn at 2.434", "bader_charge_e": -0.83}]}, "run_times": ["r²SCAN relaxation of the perfect crystal, in the DFT code (2 atoms): 9 s on 8 vCPUs (AMD EPYC).", "a search of paths of slip on the learned potential PET-MAD (8 atoms): 20 s on 16 vCPUs (AMD EPYC).", "r²SCAN single points of the perfect crystal, in the DFT code (14 atoms): 297 s on 8 vCPUs (Intel Xeon).", "r²SCAN relaxations and single points along a slip, in the DFT code, 2 runs (14 atoms): 107 to 624 s each on 16 vCPUs (Intel Xeon 6975P-C).", "HSE06 single points on r²SCAN's structures, in the DFT code (14 atoms): 223 s on 16 vCPUs (Intel Xeon 6975P-C).", "PBEsol search for the perfect crystal's volume, in the DFT code (2 atoms): 4 s on 8 vCPUs (AMD EPYC).", "PBEsol single points on r²SCAN's structures, in the DFT code (14 atoms): 72 s on 16 vCPUs (Intel Xeon Platinum 8488C).", "LDA search for the perfect crystal's volume, in the DFT code (2 atoms): 4 s on 8 vCPUs (AMD EPYC).", "LDA single points on r²SCAN's structures, in the DFT code (14 atoms): 54 s on 16 vCPUs (Intel Xeon)."]}